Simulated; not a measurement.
{"subject": "Diffusion of the Ti vacancy along the Σ11 (113)[1-10] symmetric tilt boundary of TiN (rock salt)", "series": ["Vacancies, alone or with a guest, diffusing along the Σ11 (113)[1-10] symmetric tilt boundary of TiN (rock salt), in which the moving element changes", "Diffusion of the Ti vacancy along grain boundaries of TiN (rock salt), in which the boundary changes"], "method": "Plane-wave PAW r²SCAN, at a cutoff of 510 eV, with no spin–orbit coupling, zero-point energy, tunnelling or entropy. The periodic cell has 200 sites and one defect, 9.0 Å from its images. Its size is fixed, as are the atoms at its second boundary, 13.8 Å away. The perfect crystal's cell has 128 sites, and meshes that are about as dense. A learned potential proposed the defect's forms and the hops between them, some of several atoms at once, within about 4.5 Å of the boundary. An optimiser of ours then relaxed on r²SCAN's forces the forms that might be lowest, and the forms and saddles of the lowest routes, aiming at 0.03 eV/Å, on 6 k-points and with a Gaussian smearing of 0.25 eV. Those runs had no spin. Hops in which atoms pass from site to site in a ring round the cell were left out. Each relaxed hop was traced from end to end, in steps that move no atom by more than about 1 Å, so a short one may have no points but its ends and its top. No frequencies were calculated. Each energy is a single point on 27 k-points, with a search for lower electronic states, extrapolated from a smearing of 0.15 eV. There the program solves a few k-points and interpolates to the rest, and the search's trials take a coarser mesh. The other methods are such single points on r²SCAN's deciding structures, on 27 k-points, scaled to their own volume of TiN: PBEsol (480 eV, lengths × 0.9931) and RPBE (480 eV, lengths × 1.01). Lengths, charges and moments are r²SCAN's. A route is a chain of hops that carries the defect on without end, at least partly along the named direction, and its migration barrier is its highest point over that defect's lowest form. Of the host's atoms only Ti was sent from site to site, so forms and routes with antisites weren't sought, though any that turned up count. They could raise or lower the barrier. The clean boundary has the crystal's composition, and a strongly bound defect may mean that a real one doesn't. Each migration barrier counts from the lowest state in its own cell, so where the boundary binds the mover it can have a higher one than the crystal and still carry more.", "known_errors": "In random cases without a gap, a second search, twice as hard and on another potential, changed the easiest direction's value by 0.03 eV on average (2% of the mean value), and by over 0.1 eV in 4 of 32, and the other direction's by 0.02 eV on average (1% of the mean value), and by over 0.1 eV in 3 of 32. In tests, mostly of metals' grain boundaries, a new search in a cell of about twice the area changed the easiest direction's value by 0.15 eV on average (8% of the mean value), and by over 0.1 eV in 7 of 12, and the other direction's by 0.13 eV on average (6% of the mean value), and by over 0.1 eV in 3 of 11. One ordered boundary or interface at 0 K isn't a real one, which is more disordered and has many routes.", "lab_check": "Too few measurements could be compared to pass or fail our migration barriers in conducting compounds. The mean error of r²SCAN was 1.56 eV for 3 loosely measured activation energies of guests in films of TiN (205% of their size, with all of ours too high). Such measurements disagree widely, and a film may have open gaps between its grains.", "clean_boundary": {"method": "r²SCAN", "crystal": "rock salt", "sigma": 11, "disorientation_deg": 50.48, "energy_J_m2": 2.696, "excess_volume_A": 1.03, "roomiest_hole_radius_A": 2.31, "roomiest_hole_radius_in_the_bulk_A": 1.83, "repeat_in_coincidence_cells": 1, "found_by": "A search of 621 trials on interatomic potentials, ranked by the learned PET-MAD, varied the grains' slide, the boundary's number of atoms and its repeat, at the crystal's composition. r²SCAN relaxed the lowest candidates, and this is the lowest of those that ended soundly, or the simplest that ties with it."}, "doubts": ["Some of these results are doubtful; see the notes after them."], "in_the_perfect_crystal": [{"defect": "the Ti vacancy", "searched": {"PET-MAD": {"starts": 5, "forms": 1, "paths": 2}, "r²SCAN": {"forms": 1, "paths": 1, "further_tops_looked_at": 1}}, "forms": [{"form": "A", "emptiest_Ti_site_before_it_was_emptied": {"neighbours_A": {"N": [2.12, 2.12, 2.12, 2.12, 2.12, 2.12]}, "next_atom_beyond_those_A": 2.99, "Voronoi_volume_A3": 9.5}, "nearest_atom_to_that_site_now_A": 2.18, "over_the_lowest_form_eV": {"r²SCAN": 0.0}}], "main_hops": [{"hop": 1, "between_forms": ["A", "A"], "atoms_that_move_A": [["Ti", 2.84]], "Ti_at_the_top": {"neighbours_A": {"N": [1.86, 1.86, 2.13, 2.13]}, "next_atom_beyond_those_A": 2.47, "Voronoi_volume_A3": 10.8, "Bader_charge_e": 1.8}, "top_over_its_two_ends_eV": {"r²SCAN": [3.87, 3.87]}, "top_over_the_lowest_form_eV": {"r²SCAN": 3.87}}], "lowest_route_in_any_direction": {"hops_in_a_repeat": 1, "repeat_A": 3.0, "highest_hop": 1, "migration_barrier_eV": {"r²SCAN": 3.87, "PBEsol": 4.01, "RPBE": 3.53}}}], "at_the_boundary": [{"defect": "the Ti vacancy", "searched": {"PET-MAD": {"starts": 30, "forms": 16, "paths": 96}, "r²SCAN": {"forms": 9, "paths": 4, "further_tops_looked_at": 1}}, "forms": [{"form": "A", "emptiest_Ti_site_before_it_was_emptied": {"height_A": 3.51, "neighbours_A": {"N": [2.09, 2.11, 2.11, 2.15, 2.15, 2.22]}, "next_atom_beyond_those_A": 2.91, "Voronoi_volume_A3": 9.7}, "nearest_atom_to_that_site_now_A": 2.12, "over_the_lowest_form_eV": {"r²SCAN": 0.0}}, {"form": "B", "emptiest_Ti_site_before_it_was_emptied": {"height_A": 2.29, "neighbours_A": {"N": [2.01, 2.1, 2.1, 2.12, 2.12]}, "next_atom_beyond_those_A": 2.81, "Voronoi_volume_A3": 11.9}, "nearest_atom_to_that_site_now_A": 2.09, "over_the_lowest_form_eV": {"r²SCAN": 0.04}}, {"form": "C", "emptiest_Ti_site_before_it_was_emptied": {"height_A": 1.03, "neighbours_A": {"N": [1.88, 2.02, 2.02, 2.08]}, "next_atom_beyond_those_A": 2.81, "Voronoi_volume_A3": 12.4}, "nearest_atom_to_that_site_now_A": 1.95, "over_the_lowest_form_eV": {"r²SCAN": 0.2}}, {"form": "D", "emptiest_Ti_site_before_it_was_emptied": {"height_A": 4.75, "neighbours_A": {"N": [2.11, 2.11, 2.11, 2.13, 2.13, 2.15]}, "next_atom_beyond_those_A": 2.92, "Voronoi_volume_A3": 9.5}, "nearest_atom_to_that_site_now_A": 2.17, "over_the_lowest_form_eV": {"r²SCAN": 0.22}}, {"form": "E", "emptiest_Ti_site_before_it_was_emptied": {"height_A": 3.97, "neighbours_A": {"N": [2.1, 2.1, 2.1, 2.14, 2.14, 2.14]}, "next_atom_beyond_those_A": 2.92, "Voronoi_volume_A3": 9.5}, "nearest_atom_to_that_site_now_A": 2.15, "over_the_lowest_form_eV": {"r²SCAN": 0.23}}, {"form": "F", "emptiest_Ti_site_before_it_was_emptied": {"height_A": 1.03, "neighbours_A": {"N": [1.88, 2.02, 2.02, 2.08]}, "next_atom_beyond_those_A": 2.81, "Voronoi_volume_A3": 12.4}, "nearest_atom_to_that_site_now_A": 1.61, "host_atoms_well_off_their_sites": 1, "over_the_lowest_form_eV": {"r²SCAN": 0.66}}, {"form": "G", "emptiest_Ti_site_before_it_was_emptied": {"height_A": 1.51, "neighbours_A": {"N": [1.97, 2.05, 2.05, 2.07, 2.07]}, "next_atom_beyond_those_A": 2.85, "Voronoi_volume_A3": 10.8}, "nearest_atom_to_that_site_now_A": 2.07, "over_the_lowest_form_eV": {"r²SCAN": 1.21}}, {"form": "H", "emptiest_Ti_site_before_it_was_emptied": {"height_A": 2.56, "neighbours_A": {"N": [2.03, 2.06, 2.06, 2.16, 2.17, 2.17]}, "next_atom_beyond_those_A": 2.85, "Voronoi_volume_A3": 9.4}, "nearest_atom_to_that_site_now_A": 2.17, "over_the_lowest_form_eV": {"r²SCAN": 1.34}}, {"form": "I", "emptiest_Ti_site_before_it_was_emptied": {"height_A": 2.29, "neighbours_A": {"N": [2.01, 2.1, 2.1, 2.12, 2.12]}, "next_atom_beyond_those_A": 2.81, "Voronoi_volume_A3": 11.9}, "nearest_atom_to_that_site_now_A": 2.06, "host_atoms_well_off_their_sites": 1, "over_the_lowest_form_eV": {"r²SCAN": 1.5}}], "main_hops": [{"hop": 1, "between_forms": ["C", "F"], "atoms_that_move_A": [["Ti", 1.62]], "Ti_at_the_top": {"height_A": 0.84, "neighbours_A": {"N": [1.88, 1.88, 2.15]}, "next_atom_beyond_those_A": 2.58, "Voronoi_volume_A3": 13.3, "Bader_charge_e": 1.7, "moment_muB": 0.45}, "top_over_its_two_ends_eV": {"r²SCAN": [1.09, 0.63]}, "top_over_the_lowest_form_eV": {"r²SCAN": 1.29}}, {"hop": 2, "between_forms": ["B", "I"], "atoms_that_move_A": [["Ti", 1.33]], "Ti_at_the_top": {"height_A": 0.94, "neighbours_A": {"N": [1.91, 2.0]}, "next_atom_beyond_those_A": 2.47, "Voronoi_volume_A3": 14.7, "Bader_charge_e": 1.52, "moment_muB": 0.21}, "top_over_its_two_ends_eV": {"r²SCAN": [1.61, 0.16]}, "top_over_the_lowest_form_eV": {"r²SCAN": 1.65}}, {"hop": 3, "between_forms": ["I", "C"], "atoms_that_move_A": [["Ti", 2.22]], "Ti_at_the_top": {"height_A": 1.32, "neighbours_A": {"N": [1.95, 2.04]}, "next_atom_beyond_those_A": 2.45, "Voronoi_volume_A3": 14.1, "Bader_charge_e": 1.69, "moment_muB": 0.76}, "top_over_its_two_ends_eV": {"r²SCAN": [0.98, 2.27]}, "top_over_the_lowest_form_eV": {"r²SCAN": 2.47}}, {"hop": 4, "between_forms": ["B", "C"], "atoms_that_move_A": [["Ti", 2.46]], "Ti_at_the_top": {"height_A": 1.75, "neighbours_A": {"N": [1.91, 1.96]}, "next_atom_beyond_those_A": 2.27, "Voronoi_volume_A3": 13.5, "Bader_charge_e": 1.64}, "top_over_its_two_ends_eV": {"r²SCAN": [2.47, 2.31]}, "top_over_the_lowest_form_eV": {"r²SCAN": 2.51}}], "lowest_route_along_[1-10]": {"hops_in_a_repeat": 2, "repeat_A": {"[1-10]": 2.99, "[33-2]": 0.0}, "highest_hop": 1, "migration_barrier_eV": {"r²SCAN": 1.29, "PBEsol": 1.23, "RPBE": 1.24}}, "lowest_route_along_[33-2]": {"hops_in_a_repeat": 3, "repeat_A": {"[1-10]": 1.5, "[33-2]": 4.96}, "highest_hop": 4, "migration_barrier_eV": {"r²SCAN": 2.51, "PBEsol": 2.46, "RPBE": 2.43}}}], "result": {"in the perfect crystal": {"migration_barrier_eV": {"r²SCAN": 3.87, "PBEsol": 4.01, "RPBE": 3.53}}, "along [1-10]": {"migration_barrier_eV": {"r²SCAN": 1.29, "PBEsol": 1.23, "RPBE": 1.24}}, "along [33-2]": {"migration_barrier_eV": {"r²SCAN": 2.51, "PBEsol": 2.46, "RPBE": 2.43}}, "segregation_energy_eV_negative_if_bound": {"r²SCAN": -0.4, "PBEsol": -0.39, "RPBE": -0.37}, "easiest_top_over_the_lowest_state_in_the_perfect_crystal_eV": {"r²SCAN": 0.89, "PBEsol": 0.84, "RPBE": 0.87}, "easiest_direction_less_the_perfect_crystal_eV": {"r²SCAN": -2.58, "PBEsol": -2.79, "RPBE": -2.3}, "agreement": "The methods agree on the sign. In r²SCAN, PBEsol and RPBE the migration barrier is lower along the boundary. They span 0.49 eV, or 18% of the largest.", "with_the_segregation_energy_counted": {"about": "That difference plus the segregation energy is the change in the activation energy of the flux that this defect carries, while it's dilute and in equilibrium with the perfect crystal. A strongly bound one soon fills its sites, and then gains less. Another defect may carry more.", "easiest_direction_less_the_perfect_crystal_eV": {"r²SCAN": -2.98, "PBEsol": -3.17, "RPBE": -2.67}, "agreement": "The methods agree on the sign. In r²SCAN, PBEsol and RPBE that flux has a lower activation energy along the boundary. They span 0.50 eV, or 16% of the largest."}, "log10_rates": {"about": "The common logarithm of (kT/h) exp(−E/kT), per second, with that migration barrier as E. The prefactor is assumed, and entropies and correlation are left out, so it may be off by a few powers of ten. It's for a defect that is already there.", "at_100_C": {"easiest direction": {"r²SCAN": -4.5, "PBEsol": -3.7, "RPBE": -3.9, "spread": 0.8}, "perfect crystal": {"r²SCAN": -39.4, "PBEsol": -41.3, "RPBE": -34.8, "spread": 6.5}}, "at_400_C": {"easiest direction": {"r²SCAN": 3.5, "PBEsol": 3.9, "RPBE": 3.9, "spread": 0.4}, "perfect crystal": {"r²SCAN": -15.8, "PBEsol": -16.9, "RPBE": -13.3, "spread": 3.6}}}}, "structures": {"of": "the Ti vacancy, at the boundary, relaxed in r²SCAN", "cell_A": [[7.4815, -4.9627, 0.0], [7.4815, 4.9627, 0.0], [0.0, 0.0, 27.5795]], "boundary_at_z_A": 13.79, "symbols": "N N N N N N N N N N Ti Ti Ti Ti Ti Ti Ti Ti Ti Ti N N N N N N N N N N N N N N N N N N N N N N N N N N N N N N N N N N N N N N N N N N N N N N N N N N N N N N N N N N N N N N N N N N N N N N N N N N N N N N N N N N N N N N N N N N Ti Ti Ti Ti Ti Ti Ti Ti Ti Ti Ti Ti Ti Ti Ti Ti Ti Ti Ti Ti Ti Ti Ti Ti Ti Ti Ti Ti Ti Ti Ti Ti Ti Ti Ti Ti Ti Ti Ti Ti Ti Ti Ti Ti Ti Ti Ti Ti Ti Ti Ti Ti Ti Ti Ti Ti Ti Ti Ti Ti Ti Ti Ti Ti Ti Ti Ti Ti Ti Ti Ti Ti Ti Ti Ti Ti Ti Ti Ti Ti Ti Ti Ti Ti Ti Ti Ti Ti Ti", "lowest_form_A": [[0.75, 2.04, 0.84], [2.24, 3.51, 26.06], [3.74, 2.04, 0.84], [5.24, 3.51, 26.06], [6.73, 2.04, 0.84], [8.23, 3.51, 26.06], [9.73, 2.04, 0.84], [11.22, 3.51, 26.06], [12.72, 2.04, 0.84], [14.22, 3.51, 26.06], [2.24, 3.29, 1.51], [0.75, 2.26, 26.55], [5.24, 3.29, 1.51], [3.74, 2.26, 26.55], [8.23, 3.29, 1.51], [6.73, 2.26, 26.55], [11.22, 3.29, 1.51], [9.73, 2.26, 26.55], [14.22, 3.29, 1.51], [12.72, 2.26, 26.55], [3.74, 4.62, 2.03], [2.24, 2.38, 3.28], [0.75, 0.12, 4.57], [3.74, 2.8, 5.87], [2.24, 0.56, 7.12], [2.24, 3.29, 8.34], [0.71, 0.96, 9.67], [3.78, 3.78, 11.01], [2.24, 1.33, 12.48], [3.75, 2.95, 14.6], [0.75, 0.35, 15.79], [2.24, 2.59, 17.02], [3.74, 4.85, 18.33], [0.75, 2.15, 19.63], [2.24, 4.4, 20.88], [2.24, 1.68, 22.15], [3.74, 3.94, 23.46], [0.75, 1.21, 24.75], [6.74, 4.62, 2.04], [5.24, 2.38, 3.28], [3.74, 0.12, 4.57], [6.73, 2.81, 5.87], [5.23, 0.56, 7.12], [5.22, 3.26, 8.38], [3.78, 0.96, 9.67], [6.73, 3.74, 10.97], [5.22, 1.46, 12.26], [6.73, 2.94, 14.62], [3.74, 0.35, 15.79], [5.24, 2.59, 17.04], [6.74, 4.85, 18.33], [3.74, 2.15, 19.63], [5.24, 4.4, 20.88], [5.24, 1.68, 22.15], [6.73, 3.94, 23.46], [3.74, 1.21, 24.75], [9.73, 4.62, 2.03], [8.23, 2.38, 3.27], [6.73, 0.12, 4.57], [9.73, 2.81, 5.88], [8.23, 0.56, 7.12], [8.23, 3.28, 8.38], [6.73, 1.01, 9.69], [9.73, 3.74, 10.97], [8.22, 1.43, 12.27], [9.73, 2.93, 14.62], [6.73, 0.36, 15.8], [8.23, 2.59, 17.04], [9.73, 4.85, 18.32], [6.73, 2.15, 19.63], [8.23, 4.4, 20.88], [8.23, 1.68, 22.15], [9.73, 3.94, 23.46], [6.73, 1.21, 24.75], [12.72, 4.62, 2.04], [11.22, 2.38, 3.27], [9.73, 0.13, 4.54], [12.72, 2.81, 5.87], [11.22, 0.56, 7.12], [11.22, 3.28, 8.38], [9.73, 1.0, 9.69], [12.72, 3.74, 10.97], [11.23, 1.43, 12.27], [12.72, 2.94, 14.62], [9.73, 0.35, 15.8], [11.22, 2.59, 17.04], [12.72, 4.85, 18.33], [9.73, 2.15, 19.63], [11.22, 4.4, 20.88], [11.22, 1.68, 22.15], [12.72, 3.94, 23.46], [9.73, 1.21, 24.75], [15.71, 4.63, 2.03], [14.22, 2.38, 3.28], [12.72, 0.12, 4.57], [15.72, 2.8, 5.87], [14.22, 0.56, 7.12], [14.24, 3.26, 8.38], [12.72, 1.01, 9.69], [15.67, 3.78, 11.01], [14.24, 1.46, 12.26], [15.7, 2.95, 14.6], [12.72, 0.36, 15.8], [14.22, 2.59, 17.04], [15.71, 4.85, 18.33], [12.72, 2.15, 19.63], [14.22, 4.4, 20.88], [14.22, 1.68, 22.15], [15.71, 3.94, 23.46], [12.72, 1.21, 24.75], [0.75, 0.98, 2.57], [3.74, 3.74, 3.97], [2.24, 1.48, 5.18], [2.24, 4.19, 6.43], [0.78, 1.93, 7.83], [3.7, 4.54, 9.07], [0.77, 0.2, 11.49], [3.68, 2.67, 12.72], [2.24, 1.68, 15.23], [3.74, 3.99, 16.32], [0.76, 1.24, 17.73], [2.24, 3.49, 18.93], [2.24, 0.79, 20.24], [3.74, 3.04, 21.53], [0.75, 0.36, 22.82], [2.24, 2.52, 24.07], [3.74, 4.77, 25.29], [3.74, 0.98, 2.57], [6.73, 3.74, 3.98], [5.23, 1.48, 5.18], [5.22, 4.16, 6.48], [3.7, 1.93, 7.83], [6.7, 4.57, 9.05], [5.16, 2.45, 10.3], [3.72, 0.2, 11.49], [6.73, 2.71, 12.75], [5.23, 1.7, 15.27], [6.73, 4.01, 16.34], [3.73, 1.24, 17.73], [5.23, 3.49, 18.94], [5.24, 0.79, 20.24], [6.73, 3.04, 21.53], [3.74, 0.36, 22.82], [5.24, 2.52, 24.07], [6.73, 4.77, 25.29], [6.73, 0.98, 2.57], [9.73, 3.74, 3.98], [8.22, 1.48, 5.17], [8.22, 4.17, 6.49], [6.72, 1.9, 7.77], [9.73, 4.64, 9.07], [8.22, 2.43, 10.29], [6.7, 0.22, 11.5], [9.73, 2.68, 12.76], [8.23, 1.69, 15.28], [9.73, 4.01, 16.33], [6.73, 1.23, 17.74], [8.23, 3.49, 18.94], [8.23, 0.79, 20.24], [9.73, 3.04, 21.53], [6.73, 0.36, 22.82], [8.23, 2.52, 24.07], [9.73, 4.77, 25.29], [9.72, 0.97, 2.58], [12.72, 3.74, 3.98], [11.23, 1.48, 5.17], [11.23, 4.17, 6.49], [9.73, 1.9, 7.77], [12.75, 4.57, 9.05], [11.23, 2.43, 10.29], [9.73, 0.13, 11.5], [12.72, 2.71, 12.75], [11.22, 1.69, 15.28], [12.72, 4.01, 16.34], [9.73, 1.23, 17.75], [11.22, 3.49, 18.94], [11.22, 0.79, 20.24], [12.72, 3.04, 21.53], [9.72, 0.36, 22.82], [11.22, 2.52, 24.07], [12.72, 4.77, 25.29], [12.72, 0.98, 2.57], [15.71, 3.74, 3.97], [14.22, 1.48, 5.18], [14.23, 4.16, 6.48], [12.73, 1.9, 7.77], [15.76, 4.54, 9.07], [14.3, 2.45, 10.3], [12.75, 0.22, 11.5], [15.77, 2.67, 12.72], [14.22, 1.7, 15.27], [15.72, 3.99, 16.32], [12.72, 1.23, 17.74], [14.22, 3.49, 18.94], [14.22, 0.79, 20.24], [15.71, 3.04, 21.53], [12.72, 0.36, 22.82], [14.22, 2.52, 24.07], [15.71, 4.77, 25.29]], "top_of_the_easiest_route_A": [[0.75, 2.04, 0.84], [2.24, 3.51, 26.06], [3.74, 2.04, 0.84], [5.24, 3.51, 26.06], [6.73, 2.04, 0.84], [8.23, 3.51, 26.06], [9.73, 2.04, 0.84], [11.22, 3.51, 26.06], [12.72, 2.04, 0.84], [14.22, 3.51, 26.06], [2.24, 3.29, 1.51], [0.75, 2.26, 26.55], [5.24, 3.29, 1.51], [3.74, 2.26, 26.55], [8.23, 3.29, 1.51], [6.73, 2.26, 26.55], [11.22, 3.29, 1.51], [9.73, 2.26, 26.55], [14.22, 3.29, 1.51], [12.72, 2.26, 26.55], [3.75, 4.63, 2.03], [2.26, 2.39, 3.28], [0.77, 0.13, 4.57], [3.77, 2.82, 5.87], [2.28, 0.58, 7.13], [2.29, 3.29, 8.39], [0.79, 1.04, 9.72], [3.78, 3.78, 10.95], [2.28, 1.37, 12.24], [3.56, 2.85, 14.59], [0.7, 0.3, 15.82], [2.2, 2.56, 17.06], [3.7, 4.82, 18.31], [0.72, 2.13, 19.64], [2.22, 4.38, 20.88], [2.22, 1.66, 22.15], [3.72, 3.93, 23.45], [0.74, 1.21, 24.75], [6.74, 4.63, 2.04], [5.25, 2.39, 3.28], [3.76, 0.13, 4.57], [6.76, 2.82, 5.87], [5.27, 0.58, 7.13], [5.27, 3.29, 8.4], [3.79, 1.03, 9.72], [6.75, 3.76, 11.02], [5.37, 1.4, 12.25], [6.66, 2.91, 14.6], [3.7, 0.31, 15.8], [5.17, 2.56, 17.0], [6.69, 4.82, 18.33], [3.71, 2.13, 19.63], [5.21, 4.38, 20.88], [5.22, 1.66, 22.15], [6.72, 3.93, 23.46], [3.73, 1.21, 24.75], [9.73, 4.63, 2.03], [8.24, 2.39, 3.28], [6.75, 0.13, 4.57], [9.75, 2.83, 5.87], [8.26, 0.59, 7.12], [8.26, 3.31, 8.39], [6.79, 1.03, 9.69], [9.77, 3.78, 11.01], [8.29, 1.46, 12.28], [9.69, 2.92, 14.63], [6.69, 0.33, 15.78], [8.18, 2.56, 17.04], [9.69, 4.82, 18.34], [6.69, 2.13, 19.62], [8.2, 4.38, 20.88], [8.21, 1.66, 22.15], [9.71, 3.93, 23.46], [6.72, 1.21, 24.75], [12.72, 4.63, 2.04], [11.23, 2.39, 3.28], [9.74, 0.13, 4.57], [12.75, 2.83, 5.87], [11.26, 0.6, 7.1], [11.26, 3.31, 8.39], [9.77, 1.06, 9.66], [12.79, 3.76, 11.03], [11.27, 1.46, 12.28], [12.7, 2.9, 14.63], [9.67, 0.33, 15.78], [11.19, 2.57, 17.04], [12.68, 4.82, 18.32], [9.69, 2.13, 19.63], [11.2, 4.38, 20.88], [11.2, 1.67, 22.15], [12.7, 3.93, 23.46], [9.72, 1.21, 24.75], [15.72, 4.63, 2.04], [14.23, 2.39, 3.28], [12.74, 0.13, 4.57], [15.74, 2.82, 5.87], [14.24, 0.58, 7.12], [14.26, 3.29, 8.41], [12.76, 1.05, 9.68], [15.83, 3.74, 11.07], [14.21, 1.43, 12.26], [15.65, 2.85, 14.61], [12.66, 0.32, 15.79], [14.18, 2.56, 17.04], [15.67, 4.82, 18.32], [12.69, 2.13, 19.63], [14.19, 4.38, 20.88], [14.19, 1.66, 22.15], [15.7, 3.93, 23.46], [12.71, 1.2, 24.75], [0.76, 0.98, 2.57], [3.76, 3.75, 3.97], [2.27, 1.49, 5.17], [2.27, 4.18, 6.49], [0.79, 1.94, 7.78], [3.77, 4.64, 8.98], [2.32, 2.45, 10.3], [0.73, 0.25, 11.56], [2.21, 1.61, 15.33], [3.67, 3.96, 16.25], [0.7, 1.2, 17.77], [2.21, 3.47, 18.94], [2.21, 0.76, 20.24], [3.72, 3.02, 21.53], [0.73, 0.34, 22.82], [2.23, 2.52, 24.07], [3.73, 4.77, 25.29], [3.75, 0.98, 2.57], [6.75, 3.75, 3.98], [5.26, 1.49, 5.17], [5.27, 4.18, 6.48], [3.77, 1.93, 7.79], [6.77, 4.62, 9.07], [5.23, 2.48, 10.35], [3.84, 0.28, 11.58], [6.75, 2.64, 12.75], [5.08, 1.72, 15.16], [6.67, 3.96, 16.33], [3.71, 1.21, 17.74], [5.19, 3.47, 18.93], [5.21, 0.77, 20.23], [6.71, 3.02, 21.53], [3.72, 0.34, 22.82], [5.23, 2.52, 24.07], [6.73, 4.77, 25.29], [6.74, 0.98, 2.57], [9.74, 3.75, 3.98], [8.25, 1.49, 5.17], [8.26, 4.2, 6.49], [6.76, 1.93, 7.77], [9.77, 4.62, 9.1], [8.26, 2.45, 10.29], [6.84, 0.17, 11.48], [9.76, 2.71, 12.76], [8.18, 1.67, 15.27], [9.67, 3.94, 16.36], [6.69, 1.21, 17.71], [8.19, 3.46, 18.94], [8.2, 0.77, 20.24], [9.7, 3.02, 21.53], [6.72, 0.34, 22.82], [8.22, 2.52, 24.06], [9.72, 4.77, 25.29], [9.74, 0.98, 2.57], [12.73, 3.75, 3.98], [11.25, 1.49, 5.18], [11.25, 4.2, 6.49], [9.75, 1.95, 7.77], [12.77, 4.61, 9.09], [11.29, 2.47, 10.29], [9.82, 0.23, 11.47], [12.79, 2.65, 12.76], [11.2, 1.68, 15.28], [12.69, 3.99, 16.32], [9.68, 1.2, 17.74], [11.19, 3.46, 18.94], [11.19, 0.77, 20.24], [12.7, 3.02, 21.53], [9.7, 0.34, 22.82], [11.21, 2.52, 24.06], [12.71, 4.77, 25.29], [12.73, 0.98, 2.57], [15.73, 3.75, 3.98], [14.24, 1.49, 5.17], [14.24, 4.19, 6.49], [12.76, 1.94, 7.77], [15.78, 4.62, 9.04], [14.29, 2.46, 10.35], [12.7, 0.18, 11.45], [16.53, 2.96, 12.95], [14.21, 1.65, 15.29], [15.68, 3.97, 16.33], [12.67, 1.2, 17.75], [14.18, 3.47, 18.93], [14.18, 0.76, 20.24], [15.69, 3.02, 21.53], [12.7, 0.34, 22.82], [14.2, 2.52, 24.07], [15.7, 4.77, 25.29]]}, "notes_on_the_results": {"doubts": ["For the Ti vacancy, at the boundary: the final single point at its highest point along [1-10] is magnetic, which lowers it by 0.06 eV in r²SCAN, and it wasn't relaxed in that state."]}, "run_times": ["search for forms and paths on the learned potential PET-MAD (199 atoms): 1,013 s on 16 vCPUs (AMD EPYC).", "r²SCAN relaxations of forms, paths and saddles in the DFT code, 7 runs (199 atoms): 32 to 84 s each on one H100.", "force constants on the learned potential PET-MAD, from which DFT's optimiser starts, 6 runs (199 atoms): 85 to 134 s each on 8 vCPUs (AMD EPYC, Intel Xeon).", "search for forms and paths on the learned potential PET-MAD, 6 runs (127 to 199 atoms): 3 to 173 s each on 8 vCPUs (AMD EPYC, Intel Xeon).", "r²SCAN single point, with a search for lower electronic states, in the DFT code, 14 runs (199 to 200 atoms): 73 to 121 s each on one H100.", "PBEsol stresses of the perfect crystal, for its lattice, in the DFT code (2 atoms): 5 s on 16 vCPUs (AMD EPYC).", "PBEsol single point, with a search for lower electronic states, in the DFT code, 6 runs (199 to 200 atoms): 31 to 43 s each on one H100.", "RPBE stresses of the perfect crystal, for its lattice, in the DFT code (2 atoms): 5 s on 16 vCPUs (AMD EPYC).", "RPBE single point, with a search for lower electronic states, in the DFT code, 6 runs (199 to 200 atoms): 34 to 55 s each on one H100.", "r²SCAN relaxations of forms, paths and saddles in the DFT code, 2 runs (127 atoms): 527 to 565 s each on 8 vCPUs (AMD EPYC).", "r²SCAN single point, with a search for lower electronic states, in the DFT code, 3 runs (127 to 128 atoms): 272 to 316 s each on 16 vCPUs (AMD EPYC).", "PBEsol single point, with a search for lower electronic states, in the DFT code, 2 runs (127 atoms): 18 to 22 s each on one H200.", "RPBE single point, with a search for lower electronic states, in the DFT code, 2 runs (127 atoms): 20 to 22 s each on one H200.", "PBEsol single point, with a search for lower electronic states, in the DFT code (128 atoms): 151 s on 16 vCPUs (AMD EPYC).", "RPBE single point, with a search for lower electronic states, in the DFT code (128 atoms): 141 s on 16 vCPUs (AMD EPYC)."]}